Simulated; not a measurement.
{"material": "I4₁md NbAs(103) on P6₃/mmc WS₂(0001)", "family": "metals on semiconductors and insulators", "design": {"substrate": "WS2", "film": "NbAs", "fit": 1}, "method": "One abrupt interface between two stoichiometric slabs in vacuum, at 0 K, with the film strained to the substrate. Indices are on the axes of each space group's standard setting. Each crystal was relaxed beforehand in r²SCAN+rVV10 in VASP. The learned potential PET-MAD ranked its faces and endings, and with D3 chose the arrangement, and but for magnetic metals and some other magnets set the film's thinning and inner displacements and each slab's far face, which DFT holds as they are. r²SCAN+rVV10 in our DFT code (PAW, 480 eV, dipole correction) relaxed up to 6 Å on each side of the interface, and the same atoms of each slab alone, for up to three pairs of endings. The values are those of the pair with the highest work of separation less the cost of its two cuts, which is the potential's less what the bare slabs gain in DFT. Band edges are those of the unstrained bulk crystals in HSE06, plus any spin–orbit shift from r²SCAN in VASP, lined up by the atoms' potentials in each slab's middle, and followed to the interface along any field there.", "check_against_measurements": {"summary": "The barriers were compared with published measurements on 249 pairs, whatever face was measured and with a pair's two barriers related by its measured gap, and were 0.45 eV off for electrons and 0.53 for holes (root mean square), with the largest misses on wide gaps. Their differences between two substrates under one metal beat predicting none, though for electrons only narrowly without the gaps of over 5 eV, but those between two metals on one substrate didn't: they were 0.44 eV off against 0.38, though 70% of those measured at 0.2 eV or more had the right sign. The works were compared with those of 62 pairs, mostly from liquid drops on ceramics or glass and then raised by 28% (the median by which the solid metals' calculated surface energies exceed their liquids' measured surface tensions), and were 0.76 J/m² too high on average, most of all on nitrides, SiC and diamond, and their differences were worse than predicting none (1.04 against 0.54 J/m²). The dipole is unchecked. Where two metals' barriers were calculated to differ by 0.65 eV or more, the measured difference was typically a third of that, so a ranking of metals is the calculation's, and may not hold in real contacts. The 25 electron barriers that were calculated at 0.6 eV or less, with 1.5 eV or more for holes, were 0.5 eV too low on average. About a fifth of the library was added after this comparison: most of its magnets, ordered alloys and semimetals, every crystal of over 24 atoms, and those with Pr, Nd or a noble gas. Eleven electron barriers with those metals, seven of them Cr's, were then 0.77 eV off, or 0.43 without Cr on BN, which was 2.2 eV too low. Three more were stopped unfinished.", "properties": {"electron barrier": {"bar": "missed, with an error in a change of substrate of 0.63 eV, against a bar of 0.40 and 1.31 for predicting no change", "least_change_taken_as_resolved": "0.65 eV"}, "hole barrier": {"bar": "missed, with an error in a change of substrate of 0.80 eV, against a bar of 0.40 and 1.71 for predicting no change", "least_change_taken_as_resolved": "0.8 eV"}}, "failed": {"a barrier's change between two metals on one substrate": "an error of 0.44 eV, against a bar of 0.40 and 0.38 for predicting no change", "work of separation": "an error in a change of 1.04 J/m², against a bar of 0.45 and 0.54 for predicting no change"}}, "known_limit": "Against measurements of liquid metals on crystals with a gap, this method's works of separation did worse than predicting no change. They are those of ideal, clean faces, and can be many times the measured ones, above all on diamond, SiC and nitrides.", "warnings": ["Nothing tests how far the two crystals would react in time, or whether this interface could be grown. Other faces, endings or oxygen contents can give very different values."], "substrate": {"formula": "WS2", "space_group": "P6_3/mmc", "lattice_lengths_A": [3.167, 3.167, 12.419], "face": "(0001)", "cells_in_the_ending": 1, "outer_planes_before_relaxing": "S, W at 1.6 Å", "on_the_relaxed_bare_face": "each element's outermost atom lies at a depth of 0.0 Å for S and 1.6 Å for W", "hse06_gap_eV": 1.5, "r2scan_rvv10_gap_without_spin_orbit_coupling_eV": 1.11, "spin_orbit_coupling_included": true, "bare_ionisation_energy_eV": 5.46, "bare_electron_affinity_eV": 3.95}, "film": {"formula": "NbAs", "space_group": "I4_1md", "lattice_lengths_A": [3.454, 3.454, 11.718], "face": "(103)", "cells_in_the_ending": 1, "outer_planes_before_relaxing": "As, NbAs at 0.7 Å, Nb at 1.3 Å, As at 2.6 Å", "on_the_relaxed_bare_face": "each element's outermost atom lies at a depth of 0.0 Å for As and 0.8 Å for Nb", "note": "The lattice lengths are the unstrained crystal's, and the bare levels the strained film's.", "bare_work_function_eV": 4.9}, "fit": "4 cells of NbAs(103) on 13 of WS₂(0001), with [31-1] along [5-4-10], in 112.9 Å² and 236 atoms; the film is strained by +4.7% and −0.1% in the plane and −1.0% along its normal", "values": {"electron_barrier_eV": 0.94, "hole_barrier_eV": 0.56, "work_of_separation_J_per_m2": 0.34, "shortest_distance_across_A": 3.11, "interface_dipole_eV": 0.01}, "standard_errors": {}, "definitions": {"electron_barrier_eV": "The substrate's conduction edge less the Fermi level.", "hole_barrier_eV": "The Fermi level less the substrate's valence edge.", "work_of_separation_J_per_m2": "The energy to part the interface into two relaxed slabs, with the film still strained.", "shortest_distance_across_A": "The shortest distance between an atom of the substrate and one of the film.", "interface_dipole_eV": "How far joining raises the film's levels against the substrate's, from where a common vacuum level puts them."}, "search": ["the learned potential PET-MAD, with D3's dispersion, relaxed 32 placings, and has a work of separation of 0.56 J/m² for this one", "WS₂ ends, before relaxing and in one cell of its face, in S, W at 1.6 Å", "NbAs ends, before relaxing and in one cell of its face, in As, NbAs at 0.7 Å, Nb at 1.3 Å, As at 2.6 Å"], "other_endings": [], "bonding": "shortest distance across 3.11 Å (As–S, the film's atom first); contacts within 1.17 times their covalent radii and 0.7 Å of both atoms' shortest: none", "structure": {"cell_A": [[-1.584, 8.229, 0.0], [-12.67, -5.486, 0.0], [0.0, 0.0, 50.4]], "symbols": "S W S S W S S W S S W S S W S S W S S W S S W S S W S S W S S W S S W S S W S S W S S W S S W S S W S S W S S W S S W S S W S S W S S W S S W S S W S S W S S W S S W S S W S S W S S W S S W S S W S S W S S W S S W S S W S S W S S W S S W S S W S S W S S W S S W S S W S S W S S W S S W S S W S S W S S W S S W S Nb Nb As As Nb Nb As As Nb Nb As As Nb Nb As As Nb Nb As As Nb Nb As As Nb Nb As As Nb Nb As As Nb Nb As As Nb Nb As As Nb Nb As As Nb Nb As As Nb Nb As As Nb Nb As As Nb Nb As As Nb Nb As As Nb Nb As As Nb Nb As As Nb Nb As As Nb Nb As As", "substrate_atoms": 156, "positions_from_the_learned_potential_A": [[-9.5, -1.83, 7.53], [-11.09, -0.92, 9.09], [-9.5, -1.83, 10.65], [-11.09, -0.91, 13.7], [-9.5, -1.83, 15.26], [-11.09, -0.91, 16.83], [-9.5, -1.83, 19.91], [-11.09, -0.91, 21.47], [-9.5, -1.83, 23.04], [-11.12, -0.91, 26.08], [-9.51, -1.82, 27.62], [-11.07, -0.9, 29.2], [-11.08, 0.91, 7.53], [-12.67, 1.83, 9.09], [-11.09, 0.91, 10.65], [-12.67, 1.83, 13.7], [-11.09, 0.91, 15.26], [-12.67, 1.83, 16.83], [-11.09, 0.91, 19.91], [-12.67, 1.83, 21.47], [-11.09, 0.91, 23.04], [-12.68, 1.83, 26.08], [-11.07, 0.92, 27.63], [-12.64, 1.83, 29.19], [-6.33, -1.83, 7.53], [-7.92, -0.92, 9.09], [-6.33, -1.83, 10.65], [-7.92, -0.91, 13.7], [-6.33, -1.83, 15.26], [-7.92, -0.91, 16.83], [-6.33, -1.83, 19.91], [-7.92, -0.91, 21.47], [-6.33, -1.83, 23.04], [-7.92, -0.91, 26.05], [-6.33, -1.81, 27.62], [-7.93, -0.91, 29.18], [-7.92, 0.91, 7.53], [-9.5, 1.83, 9.09], [-7.92, 0.91, 10.65], [-9.5, 1.83, 13.7], [-7.92, 0.91, 15.26], [-9.5, 1.83, 16.83], [-7.92, 0.91, 19.91], [-9.5, 1.83, 21.47], [-7.92, 0.91, 23.04], [-9.5, 1.83, 26.05], [-7.91, 0.92, 27.62], [-9.47, 1.83, 29.19], [-9.5, 3.66, 7.53], [-9.5, -3.66, 9.09], [-9.5, 3.66, 10.65], [-9.5, -3.66, 13.7], [-9.5, 3.66, 15.26], [-9.5, -3.66, 16.83], [-9.5, 3.66, 19.91], [-9.5, -3.66, 21.47], [-9.5, 3.66, 23.04], [-9.52, -3.65, 26.05], [-9.51, 3.66, 27.61], [-9.49, -3.64, 29.17], [-4.75, 0.91, 7.53], [-6.34, 1.83, 9.09], [-4.75, 0.91, 10.65], [-6.33, 1.83, 13.7], [-4.75, 0.91, 15.26], [-6.33, 1.83, 16.83], [-4.75, 0.91, 19.91], [-6.33, 1.83, 21.47], [-4.75, 0.91, 23.04], [-6.31, 1.83, 26.07], [-4.75, 0.92, 27.67], [-6.35, 1.83, 29.22], [-6.33, 3.66, 7.53], [-7.92, 4.57, 9.09], [-6.33, 3.66, 10.65], [-7.92, 4.57, 13.7], [-6.33, 3.66, 15.26], [-7.92, 4.57, 16.83], [-6.33, 3.66, 19.91], [-7.92, 4.57, 21.47], [-6.33, 3.66, 23.04], [-7.91, 4.58, 26.05], [-6.34, 3.65, 27.64], [-7.94, 4.58, 29.14], [-1.58, 0.91, 7.53], [-3.17, 1.83, 9.09], [-1.58, 0.91, 10.65], [-3.17, 1.83, 13.7], [-1.58, 0.91, 15.26], [-3.17, 1.83, 16.83], [-1.58, 0.91, 19.91], [-3.17, 1.83, 21.47], [-1.58, 0.91, 23.04], [-3.16, 1.84, 26.11], [-1.58, 0.93, 27.67], [-3.16, 1.82, 29.24], [-3.17, 3.66, 7.53], [-4.75, 4.57, 9.09], [-3.17, 3.66, 10.65], [-4.75, 4.57, 13.7], [-3.17, 3.66, 15.26], [-4.75, 4.57, 16.83], [-3.17, 3.66, 19.91], [-4.75, 4.57, 21.47], [-3.17, 3.66, 23.04], [-4.74, 4.58, 26.1], [-3.17, 3.66, 27.69], [-4.79, 4.54, 29.23], [-4.75, 6.4, 7.53], [-4.75, -0.92, 9.09], [-4.75, 6.4, 10.65], [-4.75, -0.91, 13.7], [-4.75, 6.4, 15.26], [-4.75, -0.91, 16.83], [-4.75, 6.4, 19.91], [-4.75, -0.91, 21.47], [-4.75, 6.4, 23.04], [-4.73, -0.9, 26.08], [-4.76, 6.4, 27.68], [-4.77, -0.92, 29.23], [-11.08, -4.57, 7.53], [-12.67, -3.66, 9.09], [-11.09, -4.57, 10.65], [-12.67, -3.66, 13.7], [-11.09, -4.57, 15.26], [-12.67, -3.66, 16.83], [-11.09, -4.57, 19.91], [-12.67, -3.66, 21.47], [-11.09, -4.57, 23.04], [-12.68, -3.64, 26.1], [-11.08, -4.56, 27.64], [-12.65, -3.66, 29.23], [-12.67, -1.83, 7.53], [-1.58, 4.57, 9.09], [-12.67, -1.83, 10.65], [-1.58, 4.57, 13.7], [-12.67, -1.83, 15.26], [-1.58, 4.57, 16.83], [-12.67, -1.83, 19.91], [-1.58, 4.57, 21.47], [-12.67, -1.83, 23.04], [-1.59, 4.57, 26.12], [-12.68, -1.82, 27.68], [-1.6, 4.6, 29.28], [-1.58, 6.4, 7.53], [-3.17, 7.31, 9.09], [-1.58, 6.4, 10.65], [-3.17, 7.31, 13.7], [-1.58, 6.4, 15.26], [-3.17, 7.31, 16.83], [-1.58, 6.4, 19.91], [-3.17, 7.31, 21.47], [-1.58, 6.4, 23.04], [-3.17, 7.32, 26.11], [-1.59, 6.4, 27.68], [-3.18, 7.33, 29.22], [-10.92, 3.78, 42.62], [-12.63, -1.0, 42.42], [-11.7, -3.32, 42.87], [-11.78, 1.39, 42.36], [-10.2, -2.43, 40.75], [-10.42, 2.59, 40.15], [-12.55, -1.32, 39.98], [-11.17, -4.56, 39.47], [-11.12, -0.25, 38.11], [-9.75, -3.51, 37.52], [-10.3, 2.23, 37.48], [-12.08, -2.4, 36.89], [-12.05, 1.95, 35.56], [-10.67, -1.32, 34.94], [-9.65, -3.79, 34.94], [-9.83, 1.15, 34.39], [-11.41, -4.05, 33.01], [-11.62, 0.92, 32.54], [-10.58, -1.58, 32.35], [-10.77, 3.29, 31.95], [-7.76, 5.15, 42.62], [-9.46, 0.37, 42.42], [-8.54, -1.95, 42.87], [-8.61, 2.76, 42.36], [-7.04, -1.06, 40.75], [-7.25, 3.96, 40.15], [-9.38, 0.06, 39.98], [-8.0, -3.19, 39.47], [-7.96, 1.12, 38.11], [-6.58, -2.13, 37.52], [-7.13, 3.61, 37.48], [-8.91, -1.03, 36.89], [-8.88, 3.32, 35.55], [-7.49, 0.05, 34.92], [-6.47, -2.41, 34.92], [-6.67, 2.53, 34.35], [-8.24, -2.68, 33.0], [-8.47, 2.26, 32.49], [-7.43, -0.2, 32.31], [-7.57, 4.65, 31.93], [-4.59, 6.52, 42.62], [-6.3, 1.74, 42.42], [-5.37, -0.58, 42.87], [-5.44, 4.13, 42.36], [-3.87, 0.31, 40.75], [-4.08, 5.33, 40.15], [-6.21, 1.43, 39.98], [-4.83, -1.82, 39.47], [-4.79, 2.49, 38.11], [-3.41, -0.76, 37.52], [-3.96, 4.98, 37.48], [-5.75, 0.34, 36.89], [-5.71, 4.69, 35.55], [-4.33, 1.43, 34.92], [-3.33, -1.04, 34.93], [-3.49, 3.9, 34.36], [-5.06, -1.29, 32.95], [-5.25, 3.67, 32.47], [-4.24, 1.19, 32.32], [-4.36, 6.05, 32.0], [-14.09, 2.4, 42.62], [-3.13, 3.11, 42.42], [-2.2, 0.79, 42.87], [-2.28, 5.5, 42.36], [-0.7, 1.68, 40.75], [-13.59, 1.22, 40.15], [-3.04, 2.8, 39.98], [-1.67, -0.45, 39.47], [-1.62, 3.87, 38.11], [-0.24, 0.61, 37.52], [-13.47, 0.86, 37.48], [-2.58, 1.71, 36.89], [-2.55, 6.07, 35.57], [-1.17, 2.79, 34.93], [-0.15, 0.33, 34.95], [-13.02, -0.23, 34.39], [-1.91, 0.08, 33.02], [-2.07, 5.0, 32.46], [-1.08, 2.53, 32.33], [-13.93, 1.93, 31.98]], "relaxed_positions_A": [[-9.5, -1.83, 7.53], [-11.09, -0.92, 9.09], [-9.5, -1.83, 10.65], [-11.09, -0.91, 13.7], [-9.5, -1.83, 15.26], [-11.09, -0.91, 16.83], [-9.5, -1.83, 19.91], [-11.09, -0.91, 21.47], [-9.5, -1.83, 23.04], [-11.11, -0.92, 26.04], [-9.51, -1.82, 27.58], [-11.07, -0.9, 29.16], [-11.08, 0.91, 7.53], [-12.67, 1.83, 9.09], [-11.09, 0.91, 10.65], [-12.67, 1.83, 13.7], [-11.09, 0.91, 15.26], [-12.67, 1.83, 16.83], [-11.09, 0.91, 19.91], [-12.67, 1.83, 21.47], [-11.09, 0.91, 23.04], [-12.69, 1.83, 26.05], [-11.08, 0.92, 27.59], [-12.64, 1.84, 29.16], [-6.33, -1.83, 7.53], [-7.92, -0.92, 9.09], [-6.33, -1.83, 10.65], [-7.92, -0.91, 13.7], [-6.33, -1.83, 15.26], [-7.92, -0.91, 16.83], [-6.33, -1.83, 19.91], [-7.92, -0.91, 21.47], [-6.33, -1.83, 23.04], [-7.91, -0.91, 26.03], [-6.34, -1.83, 27.59], [-7.93, -0.92, 29.15], [-7.92, 0.91, 7.53], [-9.5, 1.83, 9.09], [-7.92, 0.91, 10.65], [-9.5, 1.83, 13.7], [-7.92, 0.91, 15.26], [-9.5, 1.83, 16.83], [-7.92, 0.91, 19.91], [-9.5, 1.83, 21.47], [-7.92, 0.91, 23.04], [-9.5, 1.82, 26.02], [-7.91, 0.91, 27.59], [-9.49, 1.83, 29.15], [-9.5, 3.66, 7.53], [-9.5, -3.66, 9.09], [-9.5, 3.66, 10.65], [-9.5, -3.66, 13.7], [-9.5, 3.66, 15.26], [-9.5, -3.66, 16.83], [-9.5, 3.66, 19.91], [-9.5, -3.66, 21.47], [-9.5, 3.66, 23.04], [-9.52, -3.66, 26.03], [-9.51, 3.66, 27.58], [-9.5, -3.64, 29.15], [-4.75, 0.91, 7.53], [-6.34, 1.83, 9.09], [-4.75, 0.91, 10.65], [-6.33, 1.83, 13.7], [-4.75, 0.91, 15.26], [-6.33, 1.83, 16.83], [-4.75, 0.91, 19.91], [-6.33, 1.83, 21.47], [-4.75, 0.91, 23.04], [-6.32, 1.82, 26.05], [-4.75, 0.92, 27.63], [-6.35, 1.83, 29.18], [-6.33, 3.66, 7.53], [-7.92, 4.57, 9.09], [-6.33, 3.66, 10.65], [-7.92, 4.57, 13.7], [-6.33, 3.66, 15.26], [-7.92, 4.57, 16.83], [-6.33, 3.66, 19.91], [-7.92, 4.57, 21.47], [-6.33, 3.66, 23.04], [-7.91, 4.57, 26.03], [-6.34, 3.65, 27.6], [-7.94, 4.57, 29.13], [-1.58, 0.91, 7.53], [-3.17, 1.83, 9.09], [-1.58, 0.91, 10.65], [-3.17, 1.83, 13.7], [-1.58, 0.91, 15.26], [-3.17, 1.83, 16.83], [-1.58, 0.91, 19.91], [-3.17, 1.83, 21.47], [-1.58, 0.91, 23.04], [-3.16, 1.84, 26.08], [-1.58, 0.92, 27.64], [-3.17, 1.83, 29.21], [-3.17, 3.66, 7.53], [-4.75, 4.57, 9.09], [-3.17, 3.66, 10.65], [-4.75, 4.57, 13.7], [-3.17, 3.66, 15.26], [-4.75, 4.57, 16.83], [-3.17, 3.66, 19.91], [-4.75, 4.57, 21.47], [-3.17, 3.66, 23.04], [-4.74, 4.57, 26.07], [-3.17, 3.66, 27.65], [-4.78, 4.55, 29.19], [-4.75, 6.4, 7.53], [-4.75, -0.92, 9.09], [-4.75, 6.4, 10.65], [-4.75, -0.91, 13.7], [-4.75, 6.4, 15.26], [-4.75, -0.91, 16.83], [-4.75, 6.4, 19.91], [-4.75, -0.91, 21.47], [-4.75, 6.4, 23.04], [-4.73, -0.91, 26.07], [-4.76, 6.4, 27.65], [-4.77, -0.92, 29.2], [-11.08, -4.57, 7.53], [-12.67, -3.66, 9.09], [-11.09, -4.57, 10.65], [-12.67, -3.66, 13.7], [-11.09, -4.57, 15.26], [-12.67, -3.66, 16.83], [-11.09, -4.57, 19.91], [-12.67, -3.66, 21.47], [-11.09, -4.57, 23.04], [-12.68, -3.65, 26.07], [-11.09, -4.57, 27.61], [-12.65, -3.65, 29.2], [-12.67, -1.83, 7.53], [-1.58, 4.57, 9.09], [-12.67, -1.83, 10.65], [-1.58, 4.57, 13.7], [-12.67, -1.83, 15.26], [-1.58, 4.57, 16.83], [-12.67, -1.83, 19.91], [-1.58, 4.57, 21.47], [-12.67, -1.83, 23.04], [-1.6, 4.58, 26.08], [-12.67, -1.82, 27.63], [-1.58, 4.58, 29.22], [-1.58, 6.4, 7.53], [-3.17, 7.31, 9.09], [-1.58, 6.4, 10.65], [-3.17, 7.31, 13.7], [-1.58, 6.4, 15.26], [-3.17, 7.31, 16.83], [-1.58, 6.4, 19.91], [-3.17, 7.31, 21.47], [-1.58, 6.4, 23.04], [-3.17, 7.32, 26.08], [-1.58, 6.41, 27.64], [-3.17, 7.32, 29.2], [-10.91, 3.77, 42.9], [-12.62, -1.0, 42.69], [-11.69, -3.33, 43.15], [-11.77, 1.39, 42.63], [-10.19, -2.44, 41.02], [-10.41, 2.58, 40.42], [-12.54, -1.32, 40.25], [-11.16, -4.57, 39.74], [-11.12, -0.25, 38.38], [-9.74, -3.51, 37.79], [-10.29, 2.23, 37.75], [-12.07, -2.41, 37.17], [-12.05, 1.95, 35.82], [-10.65, -1.34, 35.21], [-9.64, -3.8, 35.18], [-9.82, 1.14, 34.7], [-11.42, -4.03, 33.24], [-11.61, 0.94, 32.86], [-10.58, -1.55, 32.59], [-10.75, 3.27, 32.16], [-7.75, 5.14, 42.9], [-9.46, 0.37, 42.69], [-8.53, -1.96, 43.15], [-8.6, 2.76, 42.63], [-7.03, -1.06, 41.02], [-7.24, 3.96, 40.42], [-9.37, 0.05, 40.25], [-7.99, -3.19, 39.74], [-7.95, 1.12, 38.38], [-6.57, -2.14, 37.79], [-7.12, 3.6, 37.75], [-8.91, -1.04, 37.17], [-8.88, 3.32, 35.82], [-7.48, 0.04, 35.21], [-6.47, -2.42, 35.18], [-6.66, 2.52, 34.67], [-8.26, -2.66, 33.24], [-8.47, 2.3, 32.84], [-7.43, -0.18, 32.59], [-7.56, 4.63, 32.21], [-4.58, 6.52, 42.9], [-6.29, 1.74, 42.69], [-5.36, -0.59, 43.15], [-5.44, 4.13, 42.63], [-3.86, 0.31, 41.02], [-4.08, 5.33, 40.42], [-6.2, 1.42, 40.25], [-4.83, -1.82, 39.74], [-4.78, 2.49, 38.38], [-3.4, -0.77, 37.79], [-3.95, 4.97, 37.75], [-5.74, 0.34, 37.17], [-5.71, 4.69, 35.82], [-4.32, 1.41, 35.21], [-3.3, -1.06, 35.18], [-3.48, 3.89, 34.69], [-5.08, -1.27, 33.23], [-5.26, 3.7, 32.84], [-4.26, 1.2, 32.59], [-4.39, 6.04, 32.17], [-14.08, 2.4, 42.9], [-3.12, 3.11, 42.69], [-2.19, 0.79, 43.15], [-2.27, 5.5, 42.63], [-0.69, 1.68, 41.02], [-13.58, 1.21, 40.42], [-3.04, 2.8, 40.25], [-1.66, -0.45, 39.74], [-1.61, 3.86, 38.38], [-0.23, 0.61, 37.79], [-13.46, 0.86, 37.75], [-2.57, 1.71, 37.17], [-2.55, 6.06, 35.82], [-1.15, 2.78, 35.21], [-0.13, 0.32, 35.18], [-13.0, -0.23, 34.68], [-1.92, 0.1, 33.25], [-2.12, 5.05, 32.83], [-1.1, 2.56, 32.59], [-13.91, 1.9, 32.17]], "largest_force_eV_per_A": 0.035}, "run_times": ["structure search with the learned potential PET-MAD and D3 (236 atoms): 362 s on 16 vCPUs (AMD EPYC).", "r²SCAN+rVV10 potentials and edges of a bulk crystal in our DFT code (6 atoms): 7 s on 16 vCPUs (AMD EPYC).", "HSE06 band edges of a bulk crystal in our DFT code (6 atoms): 10 s on 16 vCPUs (AMD EPYC).", "r²SCAN+rVV10 relaxation of a slab in our DFT code, 3 runs (80 to 236 atoms): 82 to 984 s each on 16 vCPUs (AMD EPYC).", "r²SCAN+rVV10 single point of a slab in our DFT code, 2 runs (156 to 236 atoms): 104 to 355 s each on 60 vCPUs (AMD EPYC, Intel Xeon).", "r²SCAN+rVV10 single point of a slab in our DFT code (80 atoms): 228 s on 16 vCPUs (Intel Xeon)."]}